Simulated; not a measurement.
{"series": "Single impacts of Cl at 25 eV on monoclinic HfO₂(-111), along the normal, aimed at a point 0.1 Å from the highest atom of the first element in the host's formula", "what_changes": "the surface's ending or coverage, and with it the atoms at the aim", "about": "These values are gathered from the members' own records, and the series may have further members that aren't given here. A pair of members is compared in the methods that have both. The methods disagree on it if two put it in opposite orders, each by more than any stated margin, and it's otherwise too close to tell if one is within that margin. Signs are counted likewise. A percentage is null where the mean size is within the margin. Agreement between methods doesn't show that they're right.", "quantities": [{"quantity": "the share of its energy that the projectile takes away, in %", "methods_and_checks": ["Each value is from one trajectory of a neutral atom into a slab at rest, by Born–Oppenheimer dynamics in VASP in the functional that is named. It hasn't been checked against measurements. The periodic cells are small, which can change what leaves and the damage. Such cells were tested against much larger ones with Ar, on a learned potential. Where either cell lost an atom off its top, both lost as many in about 70%. The counts of broken bonds differed by 28% of their mean. Bonds are judged by distance."], "members": [{"member": "bare monoclinic HfO₂(-111)", "note": "In r²SCAN: The Cl is reflected, and keeps 10.21 eV (40.8% of its energy). Nothing else leaves within 539 fs. No bond is left broken or new. Its own record lists a doubt.", "r²SCAN": 40.8}, {"member": "fluorinated monoclinic HfO₂(-111), with 18.3 F per nm²", "note": "In r²SCAN: The Cl stays, and once relaxed lies 2.0 Å above the host's top, bonded to 1 Hf (2.37 Å). Knocked off the top: F. Once relaxed, atoms of the slab that have moved by over 1 Å: 1 F (it began 1.8 Å above the host's top), of which 1 took a like atom's place. The furthest move is 3.15 Å. Bonds between its remaining atoms that are broken: 2 Hf–F. New ones: 2 Hf–F (1.90 to 2.29 Å).", "r²SCAN": 0.0}]}, {"quantity": "the projectile's greatest depth beneath the top layer of Hf atoms, in Å", "methods_and_checks": ["Each value is from one trajectory of a neutral atom into a slab at rest, by Born–Oppenheimer dynamics in VASP in the functional that is named. It hasn't been checked against measurements. That layer's height is the one above which the slab at rest has about one such atom per 30 Å²."], "members": [{"member": "bare monoclinic HfO₂(-111)", "note": "Its highest Hf, which is bonded to 6 O, lies 0.3 Å above that layer, and its highest atom of any kind 1.2 Å. Its own record lists a doubt.", "r²SCAN": -1.74}, {"member": "fluorinated monoclinic HfO₂(-111), with 18.3 F per nm²", "note": "Its highest Hf, which is bonded to 3 O and 5 F, lies 0.3 Å above that layer, and its highest atom of any kind 2.1 Å.", "r²SCAN": -1.97}]}, {"quantity": "the greatest kinetic energy of any of the slab's atoms, in eV", "methods_and_checks": ["Each value is from one trajectory of a neutral atom into a slab at rest, by Born–Oppenheimer dynamics in VASP in the functional that is named. It hasn't been checked against measurements."], "members": [{"member": "bare monoclinic HfO₂(-111)", "note": "Its own record lists a doubt.", "r²SCAN": 11.72}, {"member": "fluorinated monoclinic HfO₂(-111), with 18.3 F per nm²", "r²SCAN": 14.11}]}, {"quantity": "the potential energy at the step with the greatest force on the projectile, in eV", "methods_and_checks": ["Single points in VASP on structures from one r²SCAN trajectory for each member, counted from the slab at rest and the projectile far away. All the methods share those structures, and what an impact leaves is partly chance, so their agreement doesn't make a jump between members a trend. No such energy has been checked against a measurement."], "members": [{"member": "bare monoclinic HfO₂(-111)", "note": "Its own record lists a doubt.", "r²SCAN": 20.63, "r²SCAN+rVV10": 20.46, "PBEsol": 19.74, "RPBE": 21.34}, {"member": "fluorinated monoclinic HfO₂(-111), with 18.3 F per nm²", "r²SCAN": 9.4, "r²SCAN+rVV10": 9.24, "PBEsol": 8.68, "RPBE": 9.83}], "agreement": {"margin": 0.2, "all methods": {"on_each_member's_sign": {"agree": 2, "disagree": 0}, "on_each_pair's_order": {"agree": 1, "disagree": 0}}, "r²SCAN+rVV10 against r²SCAN": {"on_each_member's_sign": {"agree": 2, "disagree": 0}, "on_each_pair's_order": {"agree": 1, "disagree": 0}, "mean_difference": -0.165, "mean_absolute_difference_as_percent_of_the_mean_size": 1.1, "mean_absolute_difference_in_changes_between_members_as_percent_of_their_mean_size": 0.1}, "PBEsol against r²SCAN": {"on_each_member's_sign": {"agree": 2, "disagree": 0}, "on_each_pair's_order": {"agree": 1, "disagree": 0}, "mean_difference": -0.805, "mean_absolute_difference_as_percent_of_the_mean_size": 5.4, "mean_absolute_difference_in_changes_between_members_as_percent_of_their_mean_size": 1.5}, "RPBE against r²SCAN": {"on_each_member's_sign": {"agree": 2, "disagree": 0}, "on_each_pair's_order": {"agree": 1, "disagree": 0}, "mean_difference": 0.57, "mean_absolute_difference_as_percent_of_the_mean_size": 3.8, "mean_absolute_difference_in_changes_between_members_as_percent_of_their_mean_size": 2.5}}}]}